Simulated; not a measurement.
{"material": "P4/nmm Bi₂OS₂(001) on P-3m1 La₂O₃(0001)", "family": "junctions of semiconductors and insulators", "design": {"substrate": "La2O3", "film": "Bi2OS2", "fit": 1}, "method": "One abrupt interface between two stoichiometric slabs in vacuum, at 0 K, with the film strained to the substrate. Indices are on the axes of each space group's standard setting. Each crystal was relaxed beforehand in r²SCAN+rVV10 in VASP. The learned potential PET-MAD ranked its faces and endings, and with D3 chose the arrangement, and but for magnetic metals and some other magnets set the film's thinning and inner displacements and each slab's far face, which DFT holds as they are. r²SCAN+rVV10 in our DFT code (PAW, 480 eV, dipole correction) relaxed up to 6 Å on each side of the interface, and the same atoms of each slab alone, for up to three pairs of endings. The values are those of the pair with the highest work of separation less the cost of its two cuts, which is the potential's less what the bare slabs gain in DFT. Band edges are those of the unstrained bulk crystals in HSE06, plus any spin–orbit shift, lined up by the atoms' potentials in each slab's middle, and followed to the interface along any field there. The spin–orbit shifts of Bi₂OS₂ are HSE06's own, on that build. They're how far the whole zone's edges move, against the mean potential, when the coupling is turned on. The spin–orbit shifts of La₂O₃ are from r²SCAN in VASP.", "check_against_measurements": {"summary": "The valence offsets were compared with published measurements on 103 pairs, whatever face was measured, and the conduction offsets on 40, many of them derived from measured gaps. They were 0.91 and 0.93 eV off (root mean square). Half of the valence offsets were within 0.38 eV, but 19 missed by over 1 eV, and the worst by 3.9 eV. Sorted afterwards, those with a face that is said to be made neutral by a partly filled plane, or with a warning of a field, did no better than predicting no change, and those with a gap of over 6 eV were about 1.2 eV off. The work and the dipole are unchecked. About a fifth of the library was added after this comparison: most of its magnets, ordered alloys and semimetals, every crystal of over 24 atoms, and those with Pr, Nd or a noble gas.", "properties": {"valence offset": {"bar": "missed, with a mean error in a change of 0.92 eV, against a bar of 0.35 and 1.76 for predicting no change", "least_change_taken_as_resolved": "0.95 eV"}, "conduction offset": {"bar": "missed, with a mean error in a change of 0.70 eV, against a bar of 0.35 and 1.42 for predicting no change", "least_change_taken_as_resolved": "0.95 eV"}}}, "warnings": ["Nothing tests how far the two crystals would react in time, or whether this interface could be grown. Other faces, endings or oxygen contents can give very different values."], "caution": "Some of these results are doubtful; see the notes after them.", "substrate": {"formula": "La2O3", "space_group": "P-3m1", "lattice_lengths_A": [3.924, 3.924, 6.077], "face": "(0001)", "cells_in_the_ending": 1, "outer_planes_before_relaxing": "O, La at 0.7 Å, O at 2.1 Å", "on_the_relaxed_bare_face": "each element's outermost atom lies at a depth of 0.0 Å for O and 0.6 Å for La", "hse06_gap_eV": 5.27, "r2scan_rvv10_gap_without_spin_orbit_coupling_eV": 4.18, "spin_orbit_coupling_included": true, "bare_ionisation_energy_eV": 6.37, "bare_electron_affinity_eV": 1.09}, "film": {"formula": "Bi2OS2", "space_group": "P4/nmm", "lattice_lengths_A": [3.951, 3.951, 13.92], "face": "(001)", "cells_in_the_ending": 1, "outer_planes_before_relaxing": "S, Bi at 0.4 Å, S at 2.9 Å", "on_the_relaxed_bare_face": "each element's outermost atom lies at a depth of 0.0 Å for S, 0.3 Å for Bi and 5.3 Å for O", "note": "The lattice lengths are the unstrained crystal's, and the bare levels the strained film's.", "hse06_gap_eV": 0.66, "r2scan_rvv10_gap_without_spin_orbit_coupling_eV": 1.16, "spin_orbit_coupling_included": true, "bare_ionisation_energy_eV": 5.42, "bare_electron_affinity_eV": 4.76}, "fit": "5 cells of Bi₂OS₂(001) on 6 of La₂O₃(0001), with [100] along [11-20], in 80.0 Å² and 190 atoms; the film is strained by +3.2% and −0.7% in the plane and −0.8% along its normal", "values": {"valence_offset_eV": 1.19, "conduction_offset_eV": -3.42, "work_of_separation_J_per_m2": 0.44, "shortest_distance_across_A": 2.91, "interface_dipole_eV": 0.25, "alignment": "straddling (type I), with the lower conduction edge in Bi₂OS₂ and the higher valence edge in Bi₂OS₂"}, "standard_errors": {}, "definitions": {"valence_offset_eV": "The film's valence edge less the substrate's.", "conduction_offset_eV": "The film's conduction edge less the substrate's.", "work_of_separation_J_per_m2": "The energy to part the interface into two relaxed slabs, with the film still strained.", "shortest_distance_across_A": "The shortest distance between an atom of the substrate and one of the film.", "interface_dipole_eV": "How far joining raises the film's levels against the substrate's, from where a common vacuum level puts them."}, "search": ["the learned potential PET-MAD, with D3's dispersion, relaxed 32 placings, and has a work of separation of 0.54 J/m² for this one", "La₂O₃ ends, before relaxing and in one cell of its face, in O, La at 0.7 Å, O at 2.1 Å", "Bi₂OS₂ ends, before relaxing and in one cell of its face, in S, Bi at 0.4 Å, S at 2.9 Å"], "other_endings": [], "bonding": "shortest distance across 2.91 Å (Bi–O, the film's atom first); contacts within 1.17 times their covalent radii and 0.7 Å of both atoms' shortest: S–La 5.0 per nm² at 3.27–3.60 Å, Bi–La 2.5 per nm² at 3.89–3.95 Å", "structure": {"cell_A": [[3.924, 0.0, 0.0], [0.0, 20.39, 0.0], [0.0, 0.0, 57.6]], "symbols": "O La O La O O La O La O O La O La O O La O La O O La O La O O La O La O O La O La O O La O La O O La O La O O La O La O O La O La O O La O La O O La O La O O La O La O O La O La O O La O La O O La O La O O La O La O S Bi S Bi O O Bi S Bi S S Bi S Bi O O Bi S Bi S S Bi S Bi O O Bi S Bi S S Bi S Bi O O Bi S Bi S S Bi S Bi O O Bi S Bi S S Bi S Bi O O Bi S Bi S S Bi S Bi O O Bi S Bi S S Bi S Bi O O Bi S Bi S S Bi S Bi O O Bi S Bi S S Bi S Bi O O Bi S Bi S", "substrate_atoms": 90, "positions_from_the_learned_potential_A": [[3.92, 2.26, 6.97], [1.96, 1.13, 7.6], [0.0, 0.01, 9.14], [3.92, 2.26, 10.63], [1.96, 1.13, 11.3], [-0.0, 2.27, 13.07], [1.96, 1.13, 13.73], [0.0, 0.0, 15.22], [-0.0, 2.27, 16.71], [1.96, 1.13, 17.37], [3.91, 2.3, 19.09], [1.95, 1.17, 19.78], [0.07, 0.08, 21.21], [0.12, 2.17, 22.82], [2.1, 1.04, 23.35], [1.96, 5.66, 6.97], [3.92, 4.53, 7.6], [1.96, 3.4, 9.14], [1.96, 5.66, 10.63], [0.0, 4.53, 11.3], [1.96, 5.66, 13.07], [3.92, 4.53, 13.73], [1.96, 3.4, 15.22], [1.96, 5.66, 16.71], [3.92, 4.53, 17.37], [1.97, 5.67, 19.14], [0.01, 4.53, 19.83], [1.81, 3.36, 21.25], [1.77, 5.62, 22.93], [3.72, 4.41, 23.4], [3.92, 9.06, 6.97], [1.96, 7.92, 7.6], [0.0, 6.8, 9.14], [3.92, 9.06, 10.63], [1.96, 7.93, 11.3], [-0.0, 9.06, 13.07], [1.96, 7.93, 13.73], [-0.0, 6.8, 15.22], [-0.0, 9.06, 16.71], [1.96, 7.93, 17.37], [3.9, 9.07, 19.14], [1.93, 7.93, 19.84], [0.18, 6.82, 21.36], [0.17, 9.08, 22.97], [2.13, 7.86, 23.57], [1.96, 12.46, 6.97], [3.92, 11.32, 7.6], [1.96, 10.2, 9.14], [1.96, 12.46, 10.63], [0.0, 11.33, 11.3], [1.96, 12.46, 13.07], [-0.0, 11.33, 13.73], [1.96, 10.2, 15.22], [1.96, 12.46, 16.71], [-0.0, 11.33, 17.37], [1.97, 12.44, 19.15], [0.01, 11.31, 19.84], [1.77, 10.17, 21.36], [1.77, 12.56, 22.94], [3.74, 11.39, 23.49], [3.92, 15.86, 6.97], [1.96, 14.72, 7.6], [0.0, 13.6, 9.14], [3.92, 15.86, 10.63], [1.96, 14.73, 11.3], [-0.0, 15.86, 13.07], [1.96, 14.73, 13.73], [-0.0, 13.59, 15.22], [-0.0, 15.86, 16.71], [1.96, 14.73, 17.37], [0.01, 15.85, 19.11], [1.97, 14.72, 19.81], [0.13, 13.64, 21.32], [0.11, 15.91, 22.77], [2.08, 14.84, 23.42], [1.96, 19.25, 6.97], [3.92, 18.12, 7.6], [1.96, 17.0, 9.14], [1.96, 19.26, 10.63], [0.0, 18.13, 11.3], [1.96, 19.26, 13.07], [3.92, 18.12, 13.73], [1.96, 16.99, 15.22], [1.96, 19.26, 16.71], [3.92, 18.12, 17.37], [1.97, 19.25, 19.14], [3.92, 18.1, 19.78], [1.91, 16.96, 21.18], [1.9, 19.26, 22.64], [3.84, 18.18, 23.16], [2.83, 19.9, 50.63], [0.85, 1.34, 50.32], [0.86, 1.4, 47.84], [2.82, 19.76, 46.52], [2.82, 1.4, 45.3], [0.86, 19.75, 45.27], [0.86, 1.4, 44.04], [2.82, 19.75, 42.71], [2.82, 19.75, 40.21], [0.86, 1.4, 39.89], [2.82, 19.76, 36.87], [0.86, 1.4, 36.55], [0.86, 1.4, 34.05], [2.82, 19.76, 32.71], [2.82, 1.4, 31.49], [0.86, 19.75, 31.46], [0.86, 1.4, 30.23], [2.81, 19.75, 28.88], [2.8, 19.83, 26.42], [0.81, 1.37, 26.2], [2.83, 15.82, 50.63], [0.85, 17.66, 50.32], [0.86, 17.71, 47.84], [2.82, 15.68, 46.52], [2.82, 17.72, 45.3], [0.86, 15.67, 45.27], [0.86, 17.71, 44.04], [2.82, 15.67, 42.71], [2.82, 15.67, 40.21], [0.86, 17.71, 39.89], [2.82, 15.68, 36.87], [0.86, 17.71, 36.55], [0.86, 17.72, 34.05], [2.82, 15.68, 32.71], [2.82, 17.72, 31.49], [0.86, 15.67, 31.46], [0.86, 17.71, 30.23], [2.83, 15.67, 28.91], [2.76, 15.68, 26.43], [0.89, 17.61, 26.12], [2.83, 11.74, 50.63], [0.85, 13.58, 50.32], [0.86, 13.64, 47.84], [2.82, 11.6, 46.52], [2.82, 13.64, 45.3], [0.86, 11.6, 45.27], [0.86, 13.64, 44.04], [2.82, 11.6, 42.71], [2.82, 11.6, 40.21], [0.86, 13.64, 39.89], [2.82, 11.6, 36.87], [0.86, 13.64, 36.55], [0.86, 13.64, 34.05], [2.82, 11.6, 32.71], [2.82, 13.64, 31.49], [0.86, 11.6, 31.46], [0.86, 13.64, 30.23], [2.83, 11.6, 28.92], [2.93, 11.61, 26.44], [0.9, 13.52, 26.07], [2.83, 7.66, 50.63], [0.85, 9.5, 50.32], [0.86, 9.56, 47.84], [2.82, 7.52, 46.52], [2.82, 9.56, 45.3], [0.86, 7.52, 45.27], [0.86, 9.56, 44.04], [2.82, 7.52, 42.71], [2.82, 7.52, 40.21], [0.86, 9.56, 39.89], [2.82, 7.52, 36.87], [0.86, 9.56, 36.55], [0.86, 9.56, 34.05], [2.82, 7.52, 32.71], [2.82, 9.56, 31.49], [0.86, 7.52, 31.46], [0.86, 9.56, 30.23], [2.83, 7.53, 28.93], [2.76, 7.58, 26.44], [0.84, 9.49, 26.12], [2.83, 3.58, 50.63], [0.85, 5.42, 50.32], [0.86, 5.48, 47.84], [2.82, 3.44, 46.52], [2.82, 5.48, 45.3], [0.86, 3.44, 45.27], [0.86, 5.48, 44.04], [2.82, 3.44, 42.71], [2.82, 3.44, 40.21], [0.86, 5.48, 39.89], [2.82, 3.45, 36.87], [0.86, 5.48, 36.55], [0.86, 5.48, 34.05], [2.82, 3.44, 32.71], [2.82, 5.48, 31.49], [0.86, 3.44, 31.46], [0.86, 5.48, 30.23], [2.83, 3.45, 28.91], [2.87, 3.52, 26.44], [0.93, 5.46, 26.16]], "relaxed_positions_A": [[3.92, 2.26, 6.97], [1.96, 1.13, 7.6], [0.0, 0.01, 9.14], [3.92, 2.26, 10.63], [1.96, 1.13, 11.3], [0.0, 2.27, 13.07], [1.96, 1.13, 13.73], [0.0, 0.0, 15.22], [0.0, 2.27, 16.71], [1.96, 1.13, 17.37], [3.92, 2.3, 19.11], [1.96, 1.17, 19.78], [0.05, 0.08, 21.21], [0.09, 2.18, 22.79], [2.07, 1.05, 23.34], [1.96, 5.66, 6.97], [3.92, 4.53, 7.6], [1.96, 3.4, 9.14], [1.96, 5.66, 10.63], [0.0, 4.53, 11.3], [1.96, 5.66, 13.07], [3.92, 4.53, 13.73], [1.96, 3.4, 15.22], [1.96, 5.66, 16.71], [3.92, 4.53, 17.37], [1.96, 5.68, 19.17], [-0.0, 4.53, 19.83], [1.86, 3.38, 21.27], [1.81, 5.61, 22.89], [3.76, 4.42, 23.41], [3.92, 9.06, 6.97], [1.96, 7.92, 7.6], [0.0, 6.8, 9.14], [3.92, 9.06, 10.63], [1.96, 7.93, 11.3], [0.0, 9.06, 13.07], [1.96, 7.93, 13.73], [0.0, 6.8, 15.22], [0.0, 9.06, 16.71], [1.96, 7.93, 17.37], [3.92, 9.07, 19.17], [1.95, 7.93, 19.84], [0.12, 6.82, 21.38], [0.14, 9.08, 22.94], [2.11, 7.86, 23.59], [1.96, 12.46, 6.97], [3.92, 11.32, 7.6], [1.96, 10.2, 9.14], [1.96, 12.46, 10.63], [0.0, 11.33, 11.3], [1.96, 12.46, 13.07], [0.0, 11.33, 13.73], [1.96, 10.2, 15.22], [1.96, 12.46, 16.71], [0.0, 11.33, 17.37], [1.96, 12.43, 19.18], [0.0, 11.31, 19.84], [1.84, 10.16, 21.39], [1.82, 12.55, 22.9], [3.77, 11.38, 23.5], [3.92, 15.86, 6.97], [1.96, 14.72, 7.6], [0.0, 13.6, 9.14], [3.92, 15.86, 10.63], [1.96, 14.73, 11.3], [0.0, 15.86, 13.07], [1.96, 14.73, 13.73], [0.0, 13.59, 15.22], [0.0, 15.86, 16.71], [1.96, 14.73, 17.37], [0.01, 15.84, 19.13], [1.97, 14.72, 19.8], [0.08, 13.62, 21.34], [0.08, 15.91, 22.74], [2.06, 14.84, 23.42], [1.96, 19.25, 6.97], [3.92, 18.12, 7.6], [1.96, 17.0, 9.14], [1.96, 19.26, 10.63], [0.0, 18.13, 11.3], [1.96, 19.26, 13.07], [3.92, 18.12, 13.73], [1.96, 16.99, 15.22], [1.96, 19.26, 16.71], [3.92, 18.12, 17.37], [1.96, 19.25, 19.16], [3.92, 18.1, 19.78], [1.94, 16.93, 21.19], [1.92, 19.26, 22.6], [3.87, 18.18, 23.14], [2.83, 19.9, 50.61], [0.85, 1.35, 50.31], [0.87, 1.4, 47.83], [2.83, 19.76, 46.51], [2.83, 1.41, 45.29], [0.86, 19.75, 45.26], [0.86, 1.41, 44.03], [2.83, 19.76, 42.7], [2.83, 19.75, 40.2], [0.86, 1.41, 39.88], [2.82, 19.76, 36.86], [0.87, 1.41, 36.53], [0.86, 1.41, 34.03], [2.83, 19.76, 32.7], [2.83, 1.41, 31.48], [0.86, 19.75, 31.45], [0.86, 1.41, 30.22], [2.81, 19.75, 28.88], [2.79, 19.85, 26.41], [0.81, 1.35, 26.23], [2.83, 15.82, 50.61], [0.85, 17.66, 50.31], [0.87, 17.72, 47.83], [2.83, 15.68, 46.51], [2.83, 17.72, 45.29], [0.86, 15.68, 45.26], [0.86, 17.72, 44.03], [2.83, 15.68, 42.7], [2.83, 15.68, 40.2], [0.86, 17.72, 39.88], [2.82, 15.68, 36.86], [0.87, 17.72, 36.53], [0.86, 17.72, 34.03], [2.83, 15.68, 32.7], [2.83, 17.72, 31.48], [0.86, 15.68, 31.45], [0.86, 17.72, 30.22], [2.82, 15.67, 28.91], [2.76, 15.7, 26.42], [0.88, 17.59, 26.13], [2.83, 11.74, 50.61], [0.85, 13.58, 50.31], [0.87, 13.64, 47.83], [2.83, 11.6, 46.51], [2.83, 13.64, 45.29], [0.86, 11.6, 45.26], [0.86, 13.64, 44.03], [2.83, 11.6, 42.7], [2.83, 11.6, 40.2], [0.86, 13.64, 39.88], [2.82, 11.6, 36.86], [0.87, 13.64, 36.53], [0.86, 13.64, 34.03], [2.83, 11.6, 32.7], [2.83, 13.64, 31.48], [0.86, 11.6, 31.45], [0.86, 13.64, 30.22], [2.85, 11.61, 28.92], [2.94, 11.61, 26.43], [0.91, 13.49, 26.07], [2.83, 7.66, 50.61], [0.85, 9.5, 50.31], [0.87, 9.56, 47.83], [2.83, 7.52, 46.51], [2.83, 9.56, 45.29], [0.86, 7.52, 45.26], [0.86, 9.56, 44.03], [2.83, 7.52, 42.7], [2.83, 7.52, 40.2], [0.86, 9.56, 39.88], [2.82, 7.53, 36.86], [0.87, 9.56, 36.53], [0.86, 9.56, 34.03], [2.83, 7.52, 32.7], [2.83, 9.56, 31.48], [0.86, 7.52, 31.45], [0.86, 9.56, 30.22], [2.81, 7.54, 28.92], [2.75, 7.58, 26.41], [0.84, 9.47, 26.12], [2.83, 3.59, 50.61], [0.85, 5.42, 50.31], [0.87, 5.48, 47.83], [2.83, 3.45, 46.51], [2.83, 5.48, 45.29], [0.86, 3.44, 45.26], [0.86, 5.48, 44.03], [2.83, 3.44, 42.7], [2.83, 3.44, 40.2], [0.86, 5.48, 39.88], [2.82, 3.45, 36.86], [0.87, 5.48, 36.53], [0.86, 5.48, 34.03], [2.83, 3.45, 32.7], [2.83, 5.48, 31.48], [0.86, 3.44, 31.45], [0.86, 5.48, 30.22], [2.84, 3.46, 28.9], [2.88, 3.54, 26.42], [0.93, 5.43, 26.18]], "largest_force_eV_per_A": 0.057}, "notes_on_the_results": {"warnings": ["The comparison with measurements had no search of the whole zone, and took every spin–orbit shift from r²SCAN, so it doesn't test how the edges of Bi₂OS₂ are found here."]}, "run_times": ["structure search with the learned potential PET-MAD and D3 (190 atoms): 280 s on 16 vCPUs (AMD EPYC).", "r²SCAN+rVV10 potentials and edges of a bulk crystal in our DFT code, 2 runs (5 to 10 atoms): 5 to 6 s each on 16 vCPUs (AMD EPYC).", "HSE06 band edges of a bulk crystal in our DFT code, 2 runs (5 to 10 atoms): 7 to 9 s each on 16 vCPUs (AMD EPYC).", "r²SCAN+rVV10 relaxation of a slab in our DFT code, 3 runs (90 to 190 atoms): 103 to 1,181 s each on 16 vCPUs (AMD EPYC, Intel Xeon).", "r²SCAN+rVV10 single point of a slab in our DFT code (190 atoms): 366 s on 60 vCPUs (AMD EPYC).", "r²SCAN+rVV10 single point of a slab in our DFT code, 2 runs (90 to 100 atoms): 129 to 180 s each on 16 vCPUs (AMD EPYC).", "HSE06 band edges of La₂O₃, at listed points and over the zone, in our DFT code (5 atoms): 16 s on 16 vCPUs (Intel Xeon).", "HSE06 band edges of Bi₂OS₂, at listed points and over the zone, in our DFT code (10 atoms): 23 s on 16 vCPUs (Intel Xeon).", "HSE06 band edges of Bi₂OS₂ over the zone, without and with spin–orbit coupling, each started from r²SCAN, in our DFT code (10 atoms): 63 s on 16 vCPUs (Intel Xeon)."]}